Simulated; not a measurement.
{"subject": "Segregation of Bi to the Σ19 (331)[1-10] symmetric tilt boundary of Cu (fcc)", "series": ["Guests at the Σ19 (331)[1-10] symmetric tilt boundary of Cu (fcc), in which the guest changes", "Bi at the grain boundaries of Cu (fcc), in which the boundary changes", "Bi at the Σ19 (331)[1-10] symmetric tilt boundary of fcc metals, in which the host changes"], "method": "Plane-wave PAW r²SCAN, at a cutoff of 450 eV, with no spin–orbit coupling, zero-point energy or entropy. The periodic cell has 224 sites and one guest for every 1.11 nm² of the boundary, 10.1 Å from its images. Its size is fixed, and its second boundary, whose atoms are held, is 11.7 Å away. The learned potential PET-MAD proposed forms at the boundary from 24 starts. r²SCAN relaxed 7 of those forms, mostly the likeliest to be lowest. The perfect crystal, in a cell of 108 sites, was searched likewise. The starts had the guest both on sites and in holes, and an atom that it replaces goes to the perfect crystal. A guest beside a vacancy wasn't tried, and a large one may lie lower there. Relaxations ran to 0.015 eV/Å, looser than the program's default, on 4 k-points with a Gaussian smearing of 0.25 eV. Each energy is a single point on 24 k-points, at a smearing of 0.15 eV, with a search for lower electronic states, extrapolated to no smearing. In those the program solves a few k-points and interpolates to the rest, which isn't its default, and the search's trials take a coarser mesh. The other cells' meshes are about as dense. The other methods are such single points on r²SCAN's lowest structures, scaled to their own volume of Cu: PBEsol (360 eV, lengths × 0.9964) and RPBE (360 eV, lengths × 1.0269). Neighbours are an element's atoms up to 1.25 times as far as its nearest. A segregation energy is a form's energy less that of the guest's lowest form in the perfect crystal, so a negative one means that the boundary binds it. Whether the guest would dissolve or precipitate isn't tested.", "known_errors": "In our tests on 14 cases in metals, twice the area moved the lowest segregation energy by 0.04 eV on average (6% of the mean size, and at most 0.20 eV), and the change in the work of separation by 0.05 eV on average (5% of the mean size, and at most 0.39 eV). Harder searches on other potentials found a form over 0.05 eV lower, in the bulk or at the boundary, in none of 40 random cases, and on the faces in 1 of 40.", "lab_check": "This sort missed its lab check, of segregation energies in metals. Differences between guests' enthalpies in one metal were off by 0.43 eV, or 139% of their measured size. The median of three of our higher-energy boundaries stood for a polycrystal. Ours is the lowest site's energy at 0 K, while a measurement is made hot, and averages over many sites.", "clean_boundary": {"method": "r²SCAN", "crystal": "fcc", "sigma": 19, "disorientation_deg": 26.53, "energy_J_m2": 0.893, "excess_volume_A": 0.22, "work_of_separation_J_m2": 2.73, "roomiest_hole_radius_A": 2.01, "roomiest_hole_radius_in_the_bulk_A": 1.79, "repeat_in_coincidence_cells": 2, "found_by": "A search of 4,883 trials on interatomic potentials, ranked by the learned PET-MAD, varied the grains' slide, the boundary's number of atoms and its repeat, at the crystal's composition. r²SCAN relaxed the lowest candidates, and this is the lowest of those that ended soundly, or the simplest that ties with it. Another form lies within 3% of its energy."}, "in_the_perfect_crystal": [{"form": "in place of Cu", "r²SCAN": {"site_without_the_guest": {"neighbours": "12 Cu at a mean 2.53 Å", "Voronoi_volume_A3": 11.4}, "guest_to_neighbours_A": {"Cu": [2.67, 2.67, 2.67, 2.67, 2.67, 2.67, 2.67, 2.67, 2.67, 2.67, 2.67, 2.67]}, "guest_Voronoi_volume_A3": 13.4, "largest_move_of_the_host_A": 0.14, "guest_Bader_charge_e": 0.14}}], "at_the_boundary": [{"form": "in place of Cu, on the plane", "such_places_per_nm2": 7.18, "r²SCAN": {"site_without_the_guest": {"neighbours": "11 Cu at a mean 2.56 Å", "Voronoi_volume_A3": 12.4}, "guest_to_neighbours_A": {"Cu": [2.51, 2.65, 2.66, 2.68, 2.68, 2.71, 2.77, 2.78, 2.9, 2.91, 2.94]}, "guest_Voronoi_volume_A3": 15.3, "largest_move_of_the_host_A": 0.33, "guest_Bader_charge_e": 0.22, "segregation_energy_eV": -0.94}}, {"form": "in place of Cu, 1.7 Å from the plane (the roomiest site)", "such_places_per_nm2": 7.18, "r²SCAN": {"site_without_the_guest": {"neighbours": "10 Cu at a mean 2.51 Å", "Voronoi_volume_A3": 12.4}, "guest_to_neighbours_A": {"Cu": [2.51, 2.65, 2.66, 2.67, 2.67, 2.77, 2.77, 2.81, 2.81, 2.83, 2.99]}, "guest_Voronoi_volume_A3": 15.2, "largest_move_of_the_host_A": 0.36, "guest_Bader_charge_e": 0.19, "segregation_energy_eV": -0.87}}, {"form": "in place of Cu, 2.3 Å from the plane", "such_places_per_nm2": 7.18, "r²SCAN": {"site_without_the_guest": {"neighbours": "13 Cu at a mean 2.61 Å", "Voronoi_volume_A3": 12.1}, "guest_to_neighbours_A": {"Cu": [2.65, 2.65, 2.74, 2.74, 2.75, 2.76, 2.76, 2.76, 2.84, 2.84, 2.85, 2.85, 2.88]}, "guest_Voronoi_volume_A3": 14.6, "largest_move_of_the_host_A": 0.53, "guest_Bader_charge_e": 0.12, "segregation_energy_eV": -0.75}}, {"form": "in place of Cu, 1.8 Å from the plane", "such_places_per_nm2": 7.18, "r²SCAN": {"site_without_the_guest": {"neighbours": "11 Cu at a mean 2.51 Å", "Voronoi_volume_A3": 11.7}, "guest_off_that_site_A": 0.49, "guest_to_neighbours_A": {"Cu": [2.6, 2.6, 2.62, 2.62, 2.65, 2.65, 2.75, 2.76, 2.92, 2.92, 3.04, 3.21]}, "guest_Voronoi_volume_A3": 14.9, "largest_move_of_the_host_A": 0.39, "guest_Bader_charge_e": 0.18, "segregation_energy_eV": -0.56}}, {"form": "in place of Cu, 0.9 Å from the plane", "such_places_per_nm2": 7.18, "r²SCAN": {"site_without_the_guest": {"neighbours": "10 Cu at a mean 2.48 Å", "Voronoi_volume_A3": 11.9}, "guest_to_neighbours_A": {"Cu": [2.56, 2.56, 2.58, 2.58, 2.64, 2.65, 2.65, 2.74, 2.77, 2.77, 3.08]}, "guest_Voronoi_volume_A3": 14.3, "largest_move_of_the_host_A": 0.21, "guest_Bader_charge_e": 0.15, "segregation_energy_eV": -0.42}}, {"form": "in place of Cu, 3.3 Å from the plane", "such_places_per_nm2": 7.18, "r²SCAN": {"site_without_the_guest": {"neighbours": "12 Cu at a mean 2.54 Å", "Voronoi_volume_A3": 11.6}, "guest_to_neighbours_A": {"Cu": [2.66, 2.66, 2.68, 2.68, 2.7, 2.7, 2.71, 2.71, 2.71, 2.8, 2.8, 2.88]}, "guest_Voronoi_volume_A3": 14.3, "largest_move_of_the_host_A": 0.76, "guest_Bader_charge_e": 0.16, "segregation_energy_eV": -0.29}}, {"form": "in place of Cu, 2.3 Å from the plane (the tightest site)", "such_places_per_nm2": 7.18, "r²SCAN": {"site_without_the_guest": {"neighbours": "12 Cu at a mean 2.51 Å", "Voronoi_volume_A3": 11.1}, "guest_off_that_site_A": 0.89, "guest_to_neighbours_A": {"Cu": [2.61, 2.61, 2.7, 2.7, 2.71, 2.71, 2.71, 2.77, 2.77, 2.94, 3.17, 3.24, 3.24]}, "guest_Voronoi_volume_A3": 15.5, "largest_move_of_the_host_A": 1.42, "guest_Bader_charge_e": 0.22, "segregation_energy_eV": -0.11}}], "lowest_form": {"segregation_energy_eV": {"r²SCAN": -0.94, "PBEsol": -0.95, "RPBE": -0.79}, "agreement": "The methods agree on the sign. In r²SCAN, PBEsol and RPBE the boundary binds the guest. They span 0.16 eV, or 17% of the largest."}, "cohesion": {"method": "The cell is parted at the weakest cut that was found for the clean boundary (others may be as weak) by 13 Å of vacuum, with a dipole correction, and relaxed. The change in the work of separation is the guest's energy on the faces less that in its lowest form at the boundary (Rice and Wang's measure), so a positive one strengthens it and a negative one embrittles it. This is ideal brittle parting, with no plasticity, and it matters only as far as the guest gathers there. r²SCAN relaxed 3 of the potential's forms on the faces.", "lab_check": "This sort passed its lab check, of the sign of a guest's effect on cohesion in metals. Most of those measurements are loose, and the size of the change is unchecked.", "with_the_guest_in_its_lowest_form_on_or_just_under_either_face": {"form": "in place of Cu, 0.7 Å beyond the outermost plane of a face", "r²SCAN": {"site_without_the_guest": {"neighbours": "7 Cu at a mean 2.48 Å"}, "guest_off_that_site_A": 0.69, "guest_to_neighbours_A": {"Cu": [2.69, 2.69, 2.82, 2.82, 2.84, 2.84, 3.02]}, "largest_move_of_the_host_A": 0.09, "guest_Bader_charge_e": 0.05, "change_in_work_function_eV": -0.06, "segregation_energy_eV": -3.18}, "change_in_work_of_separation_eV_per_guest": {"r²SCAN": -2.24, "PBEsol": -2.06, "RPBE": -1.76}, "at_this_coverage": {"r²SCAN": {"J_m2": -0.32, "percent_of_the_clean_work": -11.8}}, "agreement": "The methods agree on the sign. In r²SCAN, PBEsol and RPBE it lowers the work of separation of the boundary. They span 0.48 eV, or 21% of the largest."}, "with_the_guest_left_where_that_cut_finds_it": "the same form"}, "structure": {"about": "The lowest form at the boundary, relaxed in r²SCAN, in Å, from the guest outwards. The boundary is normal to z.", "cell": [[10.113, 0.0, 0.0], [5.057, 11.021, 0.0], [0.0, 0.0, 23.415]], "atoms": "Bi 0.00 0.00 0.00; Cu 0.01 1.47 2.03; Cu -1.31 1.18 -1.98; Cu 1.33 1.18 -1.98; Cu -2.67 -0.20 -0.11; Cu 2.67 -0.20 -0.12; Cu 0.01 -2.55 0.91; Cu -1.28 -2.17 -1.15; Cu 1.30 -2.17 -1.15; Cu -1.27 -0.80 2.48; Cu 1.30 -0.80 2.47; Cu 0.01 -0.80 -2.82; Cu 0.00 3.05 -1.01; Cu -2.52 1.36 1.76; Cu 2.55 1.36 1.76; Cu -2.51 -2.46 0.93; Cu 2.54 -2.46 0.93; Cu -1.25 3.38 1.07; Cu 1.27 3.38 1.07; Cu -2.54 -0.79 -2.75; Cu 2.55 -0.79 -2.75; Cu -2.53 3.03 -0.98; Cu 2.54 3.03 -0.98; Cu 0.01 0.64 4.26; Cu 0.01 2.71 -3.45; Cu -3.81 1.14 -1.85; Cu 3.82 1.14 -1.85; Cu 0.01 -2.86 3.34; Cu -3.78 -0.76 2.33; Cu -3.80 -2.17 -1.13; Cu 0.01 -4.16 -1.79; Cu 3.81 -2.17 -1.13; Cu 3.81 -0.76 2.33; Cu -1.26 0.67 -4.38; Cu 1.28 0.67 -4.38; Cu -1.29 2.77 3.54; Cu 1.32 2.77 3.54; Cu -1.26 -2.82 -3.53; Cu 1.28 -2.82 -3.53; Cu -2.52 0.65 4.14; Cu 2.54 0.65 4.14; Cu -1.27 -4.40 1.74; Cu 1.29 -4.40 1.74; Cu -2.54 2.72 -3.43; Cu -5.06 -0.22 -0.12; Cu -2.52 -2.85 3.34; Cu 2.55 2.72 -3.43; Cu 2.55 -2.85 3.34; Cu -2.53 -4.17 -1.79; Cu 2.54 -4.17 -1.79; Cu 3.80 3.39 1.07; Cu 0.02 5.28 0.02; Cu -1.25 -1.41 4.95; Cu 1.28 -1.41 4.95; Cu 0.01 -1.35 -5.21; Cu 0.01 4.73 2.68; Cu -1.26 4.74 -2.38; Cu 1.28 4.73 -2.38; Cu 5.07 1.36 1.70; Cu -5.04 -2.46 0.92; Cu -3.78 0.68 -4.33; Cu -5.05 -0.79 -2.74; Cu 3.80 0.68 -4.33; Cu -3.79 2.72 3.46; Cu 3.82 2.72 3.46; Cu -2.51 5.28 0.02; Cu 2.54 5.29 0.02; Cu -3.79 -2.82 -3.52; Cu -2.52 -1.35 -5.19; Cu 2.54 -1.35 -5.18; Cu 5.06 3.04 -0.97; Cu -2.52 4.74 2.68; Cu 2.54 4.74 2.68; Cu -3.79 -4.39 1.73; Cu 0.01 2.11 -5.92; Cu -3.78 -1.39 4.90; Cu 3.80 -1.39 4.90; Cu -1.26 2.14 5.88; Cu 1.28 2.14 5.88; Cu 0.01 -4.89 -4.18; Cu 3.80 4.75 -2.37; Cu 5.07 0.63 4.10; Cu -1.25 -4.84 4.26; Cu 1.27 -4.84 4.26; Cu -1.26 4.13 -5.00; Cu 0.01 0.05 6.61; Cu 1.27 4.13 -5.00; Cu 0.01 4.20 5.15; Cu 5.07 2.70 -3.41; Cu -5.04 -2.84 3.33; Cu -2.53 2.11 -5.91; Cu 0.01 -3.41 5.84; Cu 2.54 2.12 -5.91; Cu -5.05 -4.18 -1.79; Cu -2.52 -4.90 -4.17; Cu 2.54 -4.90 -4.17; Cu -1.26 -3.40 -5.90; Cu 1.27 -3.40 -5.90; Cu -1.26 0.10 -6.85; Cu 1.27 0.10 -6.85; Cu -2.52 0.06 6.56; Cu 2.54 0.06 6.56; Cu -2.53 4.20 5.14; Cu 2.55 4.20 5.14; Cu -2.52 -3.41 5.84; Cu 2.54 -3.41 5.84; Cu 6.34 3.39 1.07; Cu -3.78 2.13 5.84; Cu 3.80 2.13 5.84; Cu 5.07 5.30 0.03; Cu -5.05 -1.34 -5.17; Cu 5.07 4.74 2.68; Cu -3.78 -4.84 4.25; Cu 3.80 4.13 -4.99; Cu -6.31 -2.82 -3.52; Cu -1.26 -1.97 7.41; Cu 1.28 -1.97 7.41; Cu -3.79 -3.40 -5.89; Cu -3.78 0.11 -6.82; Cu 3.80 0.11 -6.82; Cu 0.01 -1.91 -7.64; Cu -6.30 -4.39 1.73; Cu 5.06 2.11 -5.90; Cu -5.05 -4.90 -4.17; Cu 6.32 4.74 -2.37; Cu -2.52 -1.90 -7.63; Cu 2.54 -1.90 -7.63; Cu 5.07 0.06 6.54; Cu 5.07 4.18 5.13; Cu -1.26 3.55 -7.47; Cu 1.27 3.55 -7.47; Cu 0.01 3.62 7.59; Cu -5.05 -3.40 5.83; Cu -1.26 1.52 8.22; Cu 1.27 1.52 8.22; Cu -3.78 -1.96 7.40; Cu 3.80 -1.96 7.40; Cu 0.01 1.55 -8.41; Cu 0.01 -5.45 -6.62; Cu -1.25 -5.40 6.78; Cu 1.27 -5.40 6.78; Cu -2.52 3.62 7.58; Cu 2.54 3.62 7.58; Cu -2.52 1.55 -8.41; Cu 2.54 1.55 -8.41; Cu -2.52 -5.45 -6.62; Cu 2.54 -5.45 -6.62; Cu 0.01 -0.51 8.99; Cu -6.31 -4.84 4.25; Cu 6.32 4.13 -4.99; Cu 3.80 3.55 -7.47; Cu -3.79 1.52 8.20; Cu 3.80 1.52 8.20; Cu 0.01 -3.96 8.35; Cu -1.26 -3.99 -8.27; Cu 1.27 -3.99 -8.27; Cu -6.31 -3.40 -5.89; Cu -2.52 -0.51 8.97; Cu -5.05 -1.90 -7.62; Cu 2.54 -0.51 8.97; Cu -3.78 -5.39 6.78; Cu -1.26 -0.52 -9.43; Cu 1.27 -0.52 -9.43; Cu -2.52 -3.96 8.35; Cu 2.54 -3.96 8.35; Cu 5.07 3.61 7.57; Cu -3.78 -3.99 -8.26; Cu 5.06 1.55 -8.40; Cu -5.05 -5.45 -6.62; Cu -3.78 -0.52 -9.43; Cu 3.80 -0.52 -9.43; Cu -1.25 -2.38 9.92; Cu 1.27 -2.38 9.92; Cu -5.05 -0.50 8.96; Cu 0.01 5.01 -9.03; Cu 0.01 2.85 9.95; Cu 0.01 -2.66 -10.00; Cu 6.33 3.55 -7.47; Cu -5.05 -3.95 8.35; Cu -1.25 3.13 -9.97; Cu 1.27 3.13 -9.97; Cu -2.52 5.01 -9.03; Cu 2.54 5.01 -9.03; Cu -2.52 2.85 9.95; Cu -2.52 -2.66 -10.00; Cu 2.54 2.85 9.95; Cu 2.54 -2.66 -10.00; Cu -1.25 0.82 10.58; Cu 1.27 0.82 10.58; Cu -1.25 5.00 9.38; Cu 1.27 5.00 9.38; Cu -6.31 -5.39 6.78; Cu -3.78 -2.38 9.92; Cu 0.01 1.22 -10.81; Cu 3.80 -2.38 9.92; Cu 3.80 3.13 -9.97; Cu -6.31 -3.99 -8.26; Cu -2.52 1.22 -10.81; Cu 2.54 1.22 -10.81; Cu -3.78 0.82 10.58; Cu 3.80 0.82 10.58; Cu 3.80 5.00 9.38; Cu 5.07 5.01 -9.03; Cu -5.05 -2.66 -10.00; Cu 5.07 2.85 9.95; Cu 0.01 -4.29 10.76; Cu 0.01 -1.06 11.64; Cu -1.25 -4.69 -10.63; Cu 1.27 -4.69 -10.63; Cu -2.52 -4.29 10.76; Cu 2.54 -4.29 10.76; Cu -2.52 -1.06 11.64; Cu 2.54 -1.06 11.64; Cu 5.07 1.22 -10.81; Cu 6.33 3.13 -9.97; Cu -3.78 -4.69 -10.63; Cu 6.33 5.00 9.38; Cu 0.01 4.45 -11.69; Cu -5.05 -4.29 10.76; Cu -5.05 -1.06 11.64; Cu -2.52 4.45 -11.69; Cu 2.54 4.45 -11.69; Cu -6.31 -4.69 -10.63; Cu 5.07 4.45 -11.69"}, "run_times": ["relaxations with the learned potential PET-MAD, which propose the guest's sites, 3 runs (108 to 224 atoms): 131 to 367 s each on 16 vCPUs (AMD EPYC, Intel Xeon).", "r²SCAN relaxation, 4 runs (108 to 109 atoms): 86 to 332 s each on 8 vCPUs (AMD EPYC).", "r²SCAN single point, with a search for lower electronic states, in the DFT code, 2 runs (108 atoms): 354 to 361 s each on 16 vCPUs (AMD EPYC).", "PBEsol stresses of the perfect crystal, for its lattice, in the DFT code (1 atoms): 4 s on 16 vCPUs (AMD EPYC).", "PBEsol single point, with a search for lower electronic states, in the DFT code, 2 runs (108 atoms): 314 to 319 s each on 8 vCPUs (AMD EPYC).", "RPBE stresses of the perfect crystal, for its lattice, in the DFT code (1 atoms): 5 s on 16 vCPUs (AMD EPYC).", "RPBE single point, with a search for lower electronic states, in the DFT code, 2 runs (108 atoms): 337 to 466 s each on 8 vCPUs (AMD EPYC).", "r²SCAN relaxation, 10 runs (224 atoms): 166 to 572 s each on 16 vCPUs (AMD EPYC, AMD EPYC 9755, Intel Xeon).", "r²SCAN relaxation, 7 runs (224 to 225 atoms): 14 to 26 s each on one H100.", "r²SCAN single point, with a search for lower electronic states, in the DFT code (224 atoms): 1,087 s on 32 vCPUs (AMD EPYC).", "r²SCAN single point, with a search for lower electronic states, in the DFT code, 8 runs (224 atoms): 62 to 90 s each on one H100.", "PBEsol single point, with a search for lower electronic states, in the DFT code, 2 runs (224 atoms): 36 to 49 s each on one H100.", "PBEsol single point, with a search for lower electronic states, in the DFT code, 2 runs (224 atoms): 33 to 48 s each on one H200.", "RPBE single point, with a search for lower electronic states, in the DFT code, 2 runs (224 atoms): 39 to 50 s each on one H100.", "RPBE single point, with a search for lower electronic states, in the DFT code, 2 runs (224 atoms): 34 to 49 s each on one H200.", "r²SCAN single point, with a search for lower electronic states, in the DFT code (224 atoms): 93 s on one H200."]}